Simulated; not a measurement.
{"material": "amorphous Al₄₆Si₄₄Ti₁₀ oxide", "family": "silicate, aluminate and oxynitride glasses", "design": {"Al": 46, "Mg": 0, "Sr": 0, "La": 0, "Y": 0, "Sc": 0, "Ta": 0, "Ti": 10, "nitrogen": 0}, "nominal_atomic_percent": {"Al": 16.61, "Si": 15.88, "Ti": 3.61, "O": 63.9}, "method": "One small cell of this glass, which a learned potential quenched from the melt. r²SCAN in the DFT code relaxed the atoms without spin, in a cell whose volume the potential had set, and HSE06 was run on the result. A gap lies between a cell's highest filled and lowest empty levels at Γ, so tail and defect states count. The formation energy is from the elements' crystals and O₂ and N₂ molecules, with no correction. The quench is many orders of magnitude faster than any real melt's, and the glass has no hydrogen or pores, so a deposited film may be denser or lighter. This composition may crystallise or unmix when it is really melted.", "check_against_measurements": "None of these values has been checked against measurements.", "atoms_in_the_cell": {"Al": 14, "O": 53, "Si": 13, "Ti": 3}, "shows_crystalline_order": false, "formation_energy_ev_per_atom": -2.997, "r2scan_gap_ev": 2.398, "hse06_gap_ev": 3.742, "relaxation": {"converged": true, "steps": 6, "energy_change_ev": -0.125, "largest_force_left_ev_per_angstrom": 0.031}, "structure_from_the_learned_potential": {"cubic_cell_side_angstrom": 10.433, "positions_angstrom": {"Al": [[4.963, 3.844, 7.979], [3.882, 8.153, 3.854], [4.824, 5.432, 3.569], [1.079, 1.071, 10.172], [9.031, 2.839, 1.414], [4.297, 6.771, 8.204], [2.011, 0.078, 2.539], [9.948, 8.964, 8.982], [5.843, 4.206, 0.878], [7.552, 4.176, 9.362], [9.94, 5.828, 2.364], [8.522, 2.293, 6.709], [10.112, 2.942, 8.913], [2.616, 9.05, 9.393]], "O": [[6.735, 8.867, 5.69], [4.45, 3.396, 1.528], [10.0, 2.004, 0.048], [7.513, 3.553, 0.648], [6.23, 0.332, 4.114], [1.916, 6.349, 6.16], [2.847, 8.188, 0.516], [3.543, 6.763, 2.594], [8.208, 5.729, 9.017], [4.358, 2.271, 8.099], [2.475, 1.034, 6.79], [4.97, 0.235, 6.499], [3.269, 1.069, 3.231], [0.323, 0.147, 2.444], [9.176, 7.984, 5.391], [8.978, 9.108, 10.411], [3.425, 8.43, 5.479], [4.861, 8.914, 2.586], [9.901, 4.217, 1.839], [1.017, 9.858, 9.475], [10.412, 7.307, 8.785], [5.579, 0.817, 1.333], [8.354, 2.935, 8.405], [6.116, 4.121, 6.738], [9.767, 5.8, 4.101], [5.56, 7.055, 7.11], [7.442, 6.129, 5.494], [3.742, 5.146, 7.571], [8.29, 3.528, 5.508], [3.597, 4.905, 4.765], [9.59, 10.432, 4.793], [2.276, 8.806, 2.98], [6.135, 4.357, 4.037], [5.616, 5.724, 1.798], [9.668, 5.777, 6.799], [8.3, 9.544, 2.536], [5.762, 4.298, 9.49], [1.012, 8.908, 6.18], [1.964, 3.633, 6.477], [2.838, 7.867, 8.009], [10.3, 2.145, 7.048], [8.765, 6.989, 1.76], [2.393, 0.869, 0.896], [3.723, 10.253, 8.841], [0.969, 6.656, 1.847], [4.81, 6.984, 9.848], [9.386, 9.667, 7.476], [0.126, 4.606, 8.937], [1.454, 2.247, 8.857], [7.49, 0.961, 6.398], [6.676, 8.437, 1.066], [5.317, 7.033, 4.38], [8.659, 1.645, 2.674]], "Si": [[2.246, 7.926, 6.42], [9.171, 6.388, 5.419], [6.224, 7.355, 5.717], [6.947, 4.371, 5.4], [2.802, 4.976, 6.144], [6.373, 0.05, 5.734], [2.229, 7.544, 1.888], [9.726, 5.897, 8.438], [9.869, 9.313, 5.992], [3.931, 0.817, 7.591], [9.353, 0.295, 3.185], [1.505, 2.255, 7.187], [8.329, 8.399, 1.234]], "Ti": [[4.002, 1.677, 1.699], [6.287, 10.051, 2.457], [5.073, 7.388, 1.11]]}}, "structure_relaxed_by_dft": {"cubic_cell_side_angstrom": 10.433, "positions_angstrom": {"Al": [[4.956, 3.841, 7.961], [3.899, 8.144, 3.836], [4.815, 5.438, 3.564], [1.075, 1.075, 10.186], [9.025, 2.842, 1.438], [4.303, 6.769, 8.189], [2.014, 0.099, 2.563], [9.92, 8.959, 8.997], [5.842, 4.185, 0.88], [7.546, 4.185, 9.355], [9.939, 5.818, 2.362], [8.532, 2.326, 6.698], [10.128, 2.96, 8.924], [2.599, 9.046, 9.382]], "O": [[6.752, 8.867, 5.694], [4.448, 3.416, 1.608], [10.003, 2.009, 0.057], [7.506, 3.552, 0.65], [6.232, 0.326, 4.118], [1.884, 6.338, 6.165], [2.885, 8.174, 0.501], [3.551, 6.756, 2.586], [8.215, 5.736, 9.045], [4.347, 2.266, 8.08], [2.469, 1.023, 6.769], [4.965, 0.204, 6.494], [3.286, 1.109, 3.241], [0.325, 0.147, 2.452], [9.204, 7.957, 5.417], [8.965, 9.096, 0.001], [3.409, 8.387, 5.453], [4.859, 8.925, 2.577], [9.922, 4.212, 1.817], [1.006, 9.848, 9.499], [10.398, 7.315, 8.774], [5.576, 0.858, 1.382], [8.373, 2.962, 8.398], [6.101, 4.107, 6.716], [9.786, 5.781, 4.109], [5.552, 7.058, 7.086], [7.443, 6.118, 5.499], [3.731, 5.146, 7.58], [8.283, 3.537, 5.472], [3.604, 4.936, 4.779], [9.593, 10.408, 4.794], [2.305, 8.819, 2.957], [6.139, 4.373, 4.005], [5.628, 5.751, 1.757], [9.654, 5.736, 6.816], [8.29, 9.532, 2.545], [5.748, 4.285, 9.488], [1.019, 8.919, 6.2], [1.985, 3.618, 6.468], [2.846, 7.864, 7.997], [10.31, 2.166, 7.038], [8.73, 6.961, 1.763], [2.396, 0.887, 0.919], [3.697, 10.263, 8.834], [0.956, 6.691, 1.835], [4.857, 6.975, 9.83], [9.384, 9.68, 7.485], [0.141, 4.619, 8.966], [1.454, 2.237, 8.853], [7.471, 0.995, 6.388], [6.661, 8.456, 1.064], [5.338, 7.041, 4.36], [8.655, 1.641, 2.695]], "Si": [[2.233, 7.907, 6.41], [9.185, 6.355, 5.43], [6.241, 7.345, 5.703], [6.938, 4.371, 5.381], [2.79, 4.983, 6.146], [6.383, 0.042, 5.74], [2.236, 7.55, 1.877], [9.725, 5.889, 8.453], [9.867, 9.299, 6.003], [3.918, 0.808, 7.568], [9.346, 0.281, 3.187], [1.508, 2.247, 7.183], [8.313, 8.378, 1.249]], "Ti": [[3.987, 1.696, 1.717], [6.287, 10.057, 2.468], [5.083, 7.396, 1.087]]}}, "run_times": ["a learned potential's quench at 7 K/ps in LAMMPS, 4 melts to a run, 4 runs (399 atoms): 3,290 to 4,289 s each on 4 vCPUs (AMD EPYC).", "a learned potential's quench of 6 small cells in LAMMPS (83 atoms): 273 s on 4 vCPUs (AMD EPYC).", "r²SCAN relaxation, 6 runs (78 to 83 atoms): 34 to 108 s each on 16 vCPUs (Intel Xeon).", "r²SCAN single point, 6 runs (78 to 83 atoms): 7 to 18 s each on 16 vCPUs (Intel Xeon).", "HSE06 single point, 6 runs (78 to 83 atoms): 26 to 40 s each on 16 vCPUs (Intel Xeon)."]}